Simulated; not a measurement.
{"material": "Pnma PbCl₂(100) on Fddd BaAu₂P₄(001)", "family": "junctions of semiconductors and insulators", "design": {"substrate": "BaAu2P4", "film": "PbCl2", "fit": 1}, "method": "One abrupt interface between two stoichiometric slabs in vacuum, at 0 K, with the film strained to the substrate. Indices are on the axes of each space group's standard setting. Each crystal was relaxed beforehand in r²SCAN+rVV10 in VASP. The learned potential PET-MAD ranked its faces and endings, and with D3 chose the arrangement, and but for magnetic metals and some other magnets set the film's thinning and inner displacements and each slab's far face, which DFT holds as they are. r²SCAN+rVV10 in our DFT code (PAW, 480 eV, dipole correction) relaxed up to 6 Å on each side of the interface, and the same atoms of each slab alone, for up to three pairs of endings. The values are those of the pair with the highest work of separation less the cost of its two cuts, which is the potential's less what the bare slabs gain in DFT. Band edges are those of the unstrained bulk crystals in HSE06, plus any spin–orbit shift, lined up by the atoms' potentials in each slab's middle, and followed to the interface along any field there. The spin–orbit shifts of PbCl₂ are HSE06's own, on that build. They're how far the whole zone's edges move, against the mean potential, when the coupling is turned on. The spin–orbit shifts of BaAu₂P₄ are from r²SCAN in VASP.", "check_against_measurements": {"summary": "The valence offsets were compared with published measurements on 103 pairs, whatever face was measured, and the conduction offsets on 40, many of them derived from measured gaps. They were 0.91 and 0.93 eV off (root mean square). Half of the valence offsets were within 0.38 eV, but 19 missed by over 1 eV, and the worst by 3.9 eV. Sorted afterwards, those with a face that is said to be made neutral by a partly filled plane, or with a warning of a field, did no better than predicting no change, and those with a gap of over 6 eV were about 1.2 eV off. The work and the dipole are unchecked. About a fifth of the library was added after this comparison: most of its magnets, ordered alloys and semimetals, every crystal of over 24 atoms, and those with Pr, Nd or a noble gas.", "properties": {"valence offset": {"bar": "missed, with a mean error in a change of 0.92 eV, against a bar of 0.35 and 1.76 for predicting no change", "least_change_taken_as_resolved": "0.95 eV"}, "conduction offset": {"bar": "missed, with a mean error in a change of 0.70 eV, against a bar of 0.35 and 1.42 for predicting no change", "least_change_taken_as_resolved": "0.95 eV"}}}, "known_limit": "Our DFT code often warns that a k-mesh, which is shifted off Γ, lacks the crystal's symmetry. For 107 bulk crystals with that warning, the HSE06 gaps were within 0.1 eV of VASP's. Its effect on the slabs is untested.", "warnings": ["Nothing tests how far the two crystals would react in time, or whether this interface could be grown. Other faces, endings or oxygen contents can give very different values."], "caution": "Some of these results are doubtful; see the notes after them.", "substrate": {"formula": "BaAu2P4", "space_group": "Fddd", "lattice_lengths_A": [6.518, 8.895, 21.862], "face": "(001)", "cells_in_the_ending": 1, "outer_planes_before_relaxing": "AuP₂, Ba at 1.9 Å", "on_the_relaxed_bare_face": "each element's outermost atom lies at a depth of 0.0 Å for P, 0.1 Å for Au and 1.8 Å for Ba", "hse06_gap_eV": 0.75, "r2scan_rvv10_gap_without_spin_orbit_coupling_eV": 0.48, "spin_orbit_coupling_included": true, "bare_ionisation_energy_eV": 5.1, "bare_electron_affinity_eV": 4.35}, "film": {"formula": "PbCl2", "space_group": "Pnma", "lattice_lengths_A": [7.567, 4.524, 9.055], "face": "(100)", "cells_in_the_ending": 1, "outer_planes_before_relaxing": "Cl, Pb at 0.9 Å, Cl at 2.5 Å, Cl at 2.9 Å (the cut goes through a plane of Pb₂, and leaves it partly filled, with Pb)", "on_the_relaxed_bare_face": "each element's outermost atom lies at a depth of 0.0 Å for Cl and 1.4 Å for Pb", "note": "The lattice lengths are the unstrained crystal's, and the bare levels the strained film's.", "hse06_gap_eV": 4.14, "r2scan_rvv10_gap_without_spin_orbit_coupling_eV": 4.26, "spin_orbit_coupling_included": true, "bare_ionisation_energy_eV": 7.88, "bare_electron_affinity_eV": 3.74}, "fit": "3 cells of PbCl₂(100) on 4 of BaAu₂P₄(001), with [001] along [010], in 115.9 Å² and 230 atoms; the film is strained by −1.8% and −4.0% in the plane and +3.5% along its normal", "values": {"valence_offset_eV": null, "conduction_offset_eV": null, "work_of_separation_J_per_m2": null, "shortest_distance_across_A": 2.85, "interface_dipole_eV": null, "alignment": null}, "standard_errors": {"work_of_separation_J_per_m2": null, "valence_offset_eV": null, "conduction_offset_eV": null, "interface_dipole_eV": null}, "definitions": {"valence_offset_eV": "The film's valence edge less the substrate's.", "conduction_offset_eV": "The film's conduction edge less the substrate's.", "work_of_separation_J_per_m2": "The energy to part the interface into two relaxed slabs, with the film still strained.", "shortest_distance_across_A": "The shortest distance between an atom of the substrate and one of the film.", "interface_dipole_eV": "How far joining raises the film's levels against the substrate's, from where a common vacuum level puts them.", "standard_errors": "Rough allowances for tied endings, a field in a slab, charge in r²SCAN's bands or a semimetal's gap on the k-mesh. They aren't statistical, and leave out the method's own error."}, "search": ["BaAu₂P₄ ends, before relaxing and in one cell of its face, in AuP₂, Ba at 1.9 Å", "PbCl₂ ends, before relaxing and in one cell of its face, in Cl, Pb at 0.9 Å, Cl at 2.5 Å, Cl at 2.9 Å (the cut goes through a plane of Pb₂, and leaves it partly filled, with Pb)"], "other_endings": null, "bonding": "shortest distance across 2.85 Å (Pb–P, the film's atom first); contacts within 1.17 times their covalent radii and 0.7 Å of both atoms' shortest: Pb–P 0.9 per nm² at 2.85 Å, Cl–Ba 3.4 per nm² at 2.90–3.15 Å, Pb–Au 1.7 per nm² at 3.00–3.05 Å", "structure": {"cell_A": [[7.175, 5.257, 0.0], [-7.705, 10.515, 0.0], [0.0, 0.0, 61.44]], "symbols": "Au P P Ba P P Au Au P P Ba P P Au Au P P Ba P P Au Au P P Ba P P Au Au P P Ba P P Au Au P P Ba P P Au Au P P Ba P P Au Au P P Ba P P Au Au P P Ba P P Au Au P P Ba P P Au Au P P Ba P P Au Au P P Ba P P Au Au P P Ba P P Au Au P P Ba P P Au Au P P Ba P P Au Au P P Ba P P Au Au P P Ba P P Au Au P P Ba P P Au Au P P Ba P P Au Au P P Ba P P Au Cl Pb Cl Cl Cl Pb Pb Cl Cl Cl Cl Pb Pb Cl Cl Cl Cl Pb Pb Cl Cl Cl Cl Pb Pb Cl Cl Cl Pb Cl Cl Pb Cl Cl Cl Pb Pb Cl Cl Cl Cl Pb Pb Cl Cl Cl Cl Pb Pb Cl Cl Cl Cl Pb Pb Cl Cl Cl Pb Cl Cl Pb Cl Cl Cl Pb Pb Cl Cl Cl Cl Pb Pb Cl Cl Cl Cl Pb Pb Cl Cl Cl Cl Pb Pb Cl Cl Cl Pb Cl", "substrate_atoms": 140, "positions_from_the_learned_potential_A": [[-2.18, 10.5, 6.52], [-2.02, 8.18, 6.7], [1.53, 7.56, 6.73], [-1.08, 5.25, 8.32], [1.9, 6.97, 10.07], [-2.42, 8.81, 10.07], [-0.26, 7.89, 10.22], [0.57, 10.51, 11.93], [-3.26, 6.18, 12.11], [2.73, 9.59, 12.11], [-0.26, 7.89, 13.82], [2.26, 10.23, 15.53], [-2.79, 5.54, 15.53], [2.49, 7.89, 15.71], [-0.26, 7.89, 17.39], [-0.04, 5.54, 17.57], [-0.49, 10.23, 17.57], [-3.02, 7.89, 19.28], [-0.03, 9.59, 20.99], [-0.5, 6.18, 20.99], [1.66, 5.26, 21.18], [-3.02, 7.89, 22.86], [0.33, 8.81, 23.04], [-0.86, 6.96, 23.04], [-3.85, 5.26, 24.75], [-1.32, 7.6, 26.46], [0.79, 8.17, 26.46], [-1.1, 5.26, 26.64], [-2.23, 10.55, 28.37], [-1.95, 8.24, 28.45], [1.47, 7.56, 28.48], [0.19, 9.26, 31.15], [2.24, 6.16, 33.14], [-2.24, 7.37, 33.57], [0.02, 6.77, 33.49], [-7.69, 10.5, 6.52], [-0.36, 13.44, 6.7], [-3.98, 7.56, 6.73], [0.58, 10.51, 8.32], [-3.61, 6.97, 10.07], [-0.76, 14.07, 10.07], [-5.78, 7.89, 10.22], [-4.95, 10.51, 11.93], [-1.6, 11.44, 12.11], [-2.78, 9.59, 12.11], [1.4, 13.14, 13.82], [-3.25, 10.23, 15.53], [-1.13, 10.8, 15.53], [-3.02, 7.89, 15.71], [1.4, 13.14, 17.39], [1.62, 10.8, 17.57], [-6.01, 10.23, 17.57], [-1.36, 13.14, 19.28], [-5.54, 9.59, 20.99], [1.16, 11.44, 20.99], [3.32, 10.51, 21.18], [-1.36, 13.14, 22.86], [-5.19, 8.81, 23.04], [0.81, 12.22, 23.04], [-2.19, 10.51, 24.75], [0.34, 12.86, 26.46], [-4.72, 8.17, 26.46], [0.57, 10.51, 26.64], [-7.55, 10.52, 28.29], [-0.48, 13.47, 28.46], [-4.02, 7.55, 28.44], [-5.05, 10.96, 30.72], [-2.64, 7.58, 31.53], [0.07, 12.39, 30.34], [-4.88, 7.66, 30.88], [1.67, 5.25, 6.52], [1.83, 2.93, 6.7], [-2.32, 12.82, 6.73], [-4.94, 10.51, 8.32], [-1.95, 12.22, 10.07], [1.43, 3.55, 10.07], [-4.11, 13.14, 10.22], [4.42, 5.26, 11.93], [0.59, 0.92, 12.11], [-1.12, 14.85, 12.11], [-4.12, 13.14, 13.82], [6.12, 4.97, 15.53], [-6.65, 10.8, 15.53], [-1.36, 13.14, 15.71], [-4.12, 13.14, 17.39], [-3.89, 10.8, 17.57], [3.36, 4.97, 17.57], [0.83, 2.63, 19.28], [3.83, 4.33, 20.99], [-4.36, 11.44, 20.99], [-2.19, 10.51, 21.18], [0.83, 2.63, 22.86], [4.18, 3.55, 23.04], [-4.71, 12.22, 23.04], [0.0, 0.0, 24.75], [2.53, 2.34, 26.46], [-3.06, 13.43, 26.46], [-4.95, 10.51, 26.64], [1.8, 5.25, 28.33], [1.95, 2.92, 28.5], [-2.57, 12.86, 28.49], [4.77, 5.58, 30.17], [-1.59, 12.04, 31.58], [2.33, 4.33, 31.97], [-3.36, 13.52, 31.97], [-3.84, 5.25, 6.52], [3.49, 8.18, 6.7], [-0.13, 2.3, 6.73], [4.43, 5.25, 8.32], [0.24, 1.71, 10.07], [3.09, 8.81, 10.07], [-1.92, 2.63, 10.22], [-1.1, 5.26, 11.93], [2.25, 6.18, 12.11], [1.07, 4.33, 12.11], [5.25, 7.89, 13.82], [0.6, 4.97, 15.53], [2.72, 5.54, 15.53], [0.83, 2.63, 15.71], [5.25, 7.89, 17.39], [5.48, 5.54, 17.57], [-2.15, 4.97, 17.57], [2.49, 7.89, 19.28], [-1.69, 4.33, 20.99], [5.01, 6.18, 20.99], [7.17, 5.26, 21.18], [2.49, 7.89, 22.86], [-1.34, 3.55, 23.04], [4.66, 6.96, 23.04], [1.66, 5.26, 24.75], [4.19, 7.6, 26.46], [-0.87, 2.91, 26.46], [4.42, 5.26, 26.64], [3.33, 10.5, 28.32], [3.56, 8.2, 28.49], [-0.15, 2.33, 28.46], [-0.88, 5.19, 30.17], [0.82, 2.83, 32.06], [3.29, 7.75, 32.1], [-1.53, 2.82, 32.35], [6.16, 5.75, 54.92], [4.1, 6.93, 53.5], [-1.29, 2.97, 52.01], [4.82, 4.77, 51.47], [2.06, 2.74, 50.85], [-0.31, 1.0, 49.97], [1.95, 5.36, 49.68], [4.33, 7.09, 48.93], [0.09, 3.98, 48.04], [3.69, 3.94, 47.66], [-0.52, 0.85, 46.76], [1.81, 2.55, 45.99], [4.11, 6.93, 45.79], [1.78, 5.23, 45.03], [-1.18, 3.06, 44.13], [4.96, 4.86, 43.74], [2.0, 2.7, 42.84], [-0.33, 1.0, 42.07], [1.97, 5.38, 41.87], [4.3, 7.08, 41.11], [0.09, 3.98, 40.21], [3.69, 3.94, 39.82], [-0.52, 0.87, 38.87], [1.86, 2.59, 38.25], [4.15, 6.88, 37.76], [1.73, 5.12, 36.95], [-1.16, 3.29, 36.18], [5.35, 5.1, 35.68], [0.51, 1.24, 34.53], [-0.61, 15.42, 32.32], [3.59, 9.25, 54.92], [1.53, 10.44, 53.5], [-3.86, 6.47, 52.01], [2.25, 8.27, 51.47], [-0.51, 6.24, 50.85], [-2.88, 4.51, 49.97], [-0.62, 8.86, 49.68], [1.76, 10.6, 48.93], [-2.48, 7.49, 48.04], [1.12, 7.45, 47.66], [-3.09, 4.35, 46.76], [-0.76, 6.06, 45.99], [1.54, 10.44, 45.79], [-0.79, 8.73, 45.03], [-3.75, 6.57, 44.13], [2.39, 8.37, 43.74], [-0.57, 6.21, 42.84], [-2.9, 4.51, 42.07], [-0.59, 8.88, 41.87], [1.73, 10.59, 41.11], [-2.48, 7.49, 40.21], [1.09, 7.43, 39.77], [-3.13, 4.29, 38.9], [-0.78, 6.05, 38.15], [1.36, 10.43, 37.93], [-0.95, 8.63, 36.91], [-3.78, 6.59, 36.48], [2.35, 8.33, 35.97], [-3.15, 4.49, 34.37], [1.55, 10.6, 33.42], [1.02, 12.76, 54.92], [-1.04, 13.94, 53.5], [-6.43, 9.98, 52.01], [-0.32, 11.78, 51.47], [-3.08, 9.75, 50.85], [-5.45, 8.01, 49.97], [-3.19, 12.37, 49.68], [-0.81, 14.1, 48.93], [-5.05, 10.99, 48.04], [-1.45, 10.95, 47.66], [-5.66, 7.86, 46.76], [-3.33, 9.56, 45.99], [-1.02, 13.94, 45.79], [-3.36, 12.24, 45.03], [-6.32, 10.07, 44.13], [-0.17, 11.87, 43.74], [-3.14, 9.71, 42.84], [-5.47, 8.01, 42.07], [-3.16, 12.39, 41.87], [-0.84, 14.09, 41.11], [-5.05, 10.99, 40.21], [-1.46, 10.92, 39.76], [-5.71, 7.82, 39.0], [-3.38, 9.54, 38.15], [-1.08, 13.9, 37.73], [-3.45, 12.23, 37.0], [-5.99, 9.95, 36.45], [-0.1, 12.02, 35.94], [-5.04, 8.02, 34.14], [-4.45, 10.9, 33.62]], "relaxed_positions_A": [[-2.18, 10.5, 6.52], [-2.02, 8.18, 6.7], [1.53, 7.56, 6.73], [-1.08, 5.25, 8.32], [1.9, 6.97, 10.07], [-2.42, 8.81, 10.07], [-0.26, 7.89, 10.22], [0.57, 10.51, 11.93], [-3.26, 6.18, 12.11], [2.73, 9.59, 12.11], [-0.26, 7.89, 13.82], [2.26, 10.23, 15.53], [-2.79, 5.54, 15.53], [2.49, 7.89, 15.71], [-0.26, 7.89, 17.39], [-0.04, 5.54, 17.57], [-0.49, 10.23, 17.57], [-3.02, 7.89, 19.28], [-0.03, 9.59, 20.99], [-0.5, 6.18, 20.99], [1.66, 5.26, 21.18], [-3.02, 7.89, 22.86], [0.33, 8.81, 23.04], [-0.86, 6.96, 23.04], [-3.85, 5.26, 24.75], [-1.32, 7.6, 26.46], [0.79, 8.17, 26.46], [-1.1, 5.26, 26.64], [-2.14, 10.51, 28.39], [-1.93, 8.18, 28.5], [1.42, 7.56, 28.49], [0.26, 9.25, 31.1], [2.8, 6.31, 33.25], [-1.83, 6.81, 32.87], [0.46, 6.38, 32.75], [-7.69, 10.5, 6.52], [-0.36, 13.44, 6.7], [-3.98, 7.56, 6.73], [0.58, 10.51, 8.32], [-3.61, 6.97, 10.07], [-0.76, 14.07, 10.07], [-5.78, 7.89, 10.22], [-4.95, 10.51, 11.93], [-1.6, 11.44, 12.11], [-2.78, 9.59, 12.11], [1.4, 13.14, 13.82], [-3.25, 10.23, 15.53], [-1.13, 10.8, 15.53], [-3.02, 7.89, 15.71], [1.4, 13.14, 17.39], [1.62, 10.8, 17.57], [-6.01, 10.23, 17.57], [-1.36, 13.14, 19.28], [-5.54, 9.59, 20.99], [1.16, 11.44, 20.99], [3.32, 10.51, 21.18], [-1.36, 13.14, 22.86], [-5.19, 8.81, 23.04], [0.81, 12.22, 23.04], [-2.19, 10.51, 24.75], [0.34, 12.86, 26.46], [-4.72, 8.17, 26.46], [0.57, 10.51, 26.64], [-7.63, 10.55, 28.36], [-0.43, 13.49, 28.44], [-4.03, 7.56, 28.46], [-4.65, 11.17, 30.71], [-2.64, 8.25, 31.67], [0.23, 12.34, 30.21], [-4.82, 7.83, 30.91], [1.67, 5.25, 6.52], [1.83, 2.93, 6.7], [-2.32, 12.82, 6.73], [-4.94, 10.51, 8.32], [-1.95, 12.22, 10.07], [1.43, 3.55, 10.07], [-4.11, 13.14, 10.22], [4.42, 5.26, 11.93], [0.59, 0.92, 12.11], [-1.12, 14.85, 12.11], [-4.12, 13.14, 13.82], [6.12, 4.97, 15.53], [-6.65, 10.8, 15.53], [-1.36, 13.14, 15.71], [-4.12, 13.14, 17.39], [-3.89, 10.8, 17.57], [3.36, 4.97, 17.57], [0.83, 2.63, 19.28], [3.83, 4.33, 20.99], [-4.36, 11.44, 20.99], [-2.19, 10.51, 21.18], [0.83, 2.63, 22.86], [4.18, 3.55, 23.04], [-4.71, 12.22, 23.04], [0.0, 0.0, 24.75], [2.53, 2.34, 26.46], [-3.06, 13.43, 26.46], [-4.95, 10.51, 26.64], [1.68, 5.24, 28.33], [1.92, 2.92, 28.51], [-2.52, 12.84, 28.51], [4.5, 5.34, 30.29], [-1.32, 11.97, 31.67], [2.91, 4.12, 33.26], [-2.94, 13.48, 32.45], [-3.84, 5.25, 6.52], [3.49, 8.18, 6.7], [-0.13, 2.3, 6.73], [4.43, 5.25, 8.32], [0.24, 1.71, 10.07], [3.09, 8.81, 10.07], [-1.92, 2.63, 10.22], [-1.1, 5.26, 11.93], [2.25, 6.18, 12.11], [1.07, 4.33, 12.11], [5.25, 7.89, 13.82], [0.6, 4.97, 15.53], [2.72, 5.54, 15.53], [0.83, 2.63, 15.71], [5.25, 7.89, 17.39], [5.48, 5.54, 17.57], [-2.15, 4.97, 17.57], [2.49, 7.89, 19.28], [-1.69, 4.33, 20.99], [5.01, 6.18, 20.99], [7.17, 5.26, 21.18], [2.49, 7.89, 22.86], [-1.34, 3.55, 23.04], [4.66, 6.96, 23.04], [1.66, 5.26, 24.75], [4.19, 7.6, 26.46], [-0.87, 2.91, 26.46], [4.42, 5.26, 26.64], [3.19, 10.48, 28.32], [3.52, 8.16, 28.51], [-0.2, 2.36, 28.51], [-1.26, 5.18, 30.0], [1.24, 4.13, 31.83], [4.02, 7.79, 32.35], [-0.78, 2.91, 32.3], [6.09, 5.78, 54.77], [4.03, 6.97, 53.36], [-1.36, 3.0, 51.87], [4.75, 4.8, 51.32], [1.99, 2.77, 50.7], [-0.38, 1.03, 49.82], [1.88, 5.39, 49.54], [4.26, 7.12, 48.79], [0.02, 4.01, 47.9], [3.62, 3.97, 47.51], [-0.59, 0.88, 46.61], [1.74, 2.58, 45.85], [4.05, 6.96, 45.64], [1.71, 5.26, 44.88], [-1.25, 3.09, 43.98], [4.9, 4.89, 43.59], [1.93, 2.73, 42.7], [-0.4, 1.03, 41.93], [1.91, 5.41, 41.73], [4.23, 7.12, 40.97], [0.02, 4.01, 40.06], [3.61, 4.0, 39.69], [-0.66, 0.87, 38.79], [1.74, 2.59, 38.13], [3.91, 6.96, 37.95], [1.68, 5.14, 36.82], [-1.07, 3.08, 36.25], [5.62, 4.83, 35.17], [0.46, 1.26, 34.53], [-0.38, 15.75, 31.67], [3.52, 9.28, 54.77], [1.46, 10.47, 53.36], [-3.93, 6.51, 51.87], [2.18, 8.3, 51.32], [-0.58, 6.27, 50.7], [-2.95, 4.54, 49.82], [-0.69, 8.89, 49.54], [1.69, 10.63, 48.79], [-2.55, 7.52, 47.9], [1.05, 7.48, 47.51], [-3.16, 4.38, 46.61], [-0.83, 6.09, 45.85], [1.48, 10.47, 45.64], [-0.86, 8.76, 44.88], [-3.82, 6.6, 43.98], [2.33, 8.4, 43.59], [-0.63, 6.24, 42.7], [-2.97, 4.54, 41.93], [-0.66, 8.91, 41.73], [1.67, 10.62, 40.97], [-2.55, 7.52, 40.06], [1.09, 7.45, 39.6], [-3.16, 4.34, 38.79], [-0.83, 6.13, 38.01], [1.37, 10.5, 37.76], [-0.97, 8.68, 36.82], [-3.75, 6.67, 36.3], [2.3, 8.37, 35.98], [-3.02, 4.56, 34.51], [1.78, 10.64, 33.28], [0.95, 12.79, 54.77], [-1.11, 13.98, 53.36], [-6.5, 10.01, 51.87], [-0.39, 11.81, 51.32], [-3.15, 9.78, 50.7], [-5.51, 8.04, 49.82], [-3.25, 12.4, 49.54], [-0.88, 14.13, 48.79], [-5.11, 11.02, 47.9], [-1.51, 10.98, 47.51], [-5.73, 7.89, 46.61], [-3.4, 9.59, 45.85], [-1.09, 13.97, 45.64], [-3.42, 12.27, 44.88], [-6.39, 10.1, 43.98], [-0.24, 11.9, 43.59], [-3.2, 9.74, 42.7], [-5.53, 8.04, 41.93], [-3.23, 12.42, 41.73], [-0.9, 14.13, 40.97], [-5.11, 11.02, 40.06], [-1.52, 10.98, 39.61], [-5.74, 7.9, 38.84], [-3.42, 9.63, 37.93], [-1.12, 13.91, 37.73], [-3.54, 12.35, 36.86], [-6.15, 10.18, 36.48], [-0.23, 11.97, 35.86], [-6.56, 7.96, 33.36], [-4.62, 10.85, 33.59]], "largest_force_eV_per_A": 0.026}, "notes_on_the_results": {"warnings": ["Alone, the slab of BaAu₂P₄ has states deep in its gap, as a face that isn't fully reconstructed does. Its bare levels, the dipole and the work may therefore be far from a real surface's, and so may the line-up where the crystals hardly bond.", "PbCl₂'s bare levels, and so the dipole, are those of its partly filled plane, and may be far from a real surface's. So may the line-up, where the crystals hardly bond.", "The joined cell has next to no gap in r²SCAN, so the offsets depend on how the states there are filled.", "The joined cell has rearranged, moving an atom of P in BaAu₂P₄ by 2.6 Å and an atom of Cl in PbCl₂ by 4.0 Å, and another search could end elsewhere.", "Alone, the slab of BaAu₂P₄ has rearranged, moving an atom of P by 1.5 Å. Its bare levels are that slab's, and the work is measured against it.", "The comparison with measurements had no search of the whole zone, and took every spin–orbit shift from r²SCAN, so it doesn't test how the edges of PbCl₂ are found here.", "Another pair of endings ties with the first, in this ranking or in the potential's alone, so its values could have come first."], "why_null": "Values of valence_offset_eV, conduction_offset_eV, work_of_separation_J_per_m2, interface_dipole_eV, alignment and other_endings that aren't known to be sound are left out."}, "run_times": ["structure search with the learned potential PET-MAD and D3 (230 atoms): 645 s on 16 vCPUs (AMD EPYC).", "r²SCAN+rVV10 potentials and edges of a bulk crystal in our DFT code, 2 runs (12 to 14 atoms): 6 to 11 s each on 16 vCPUs (AMD EPYC).", "HSE06 band edges of a bulk crystal in our DFT code, 2 runs (12 to 14 atoms): 9 to 13 s each on 16 vCPUs (AMD EPYC).", "r²SCAN+rVV10 relaxation of a slab in our DFT code, 6 runs (90 to 230 atoms): 120 to 3,815 s each on 16 vCPUs (Intel Xeon).", "r²SCAN+rVV10 single point of a slab in our DFT code, 2 runs (230 atoms): 419 to 532 s each on 60 vCPUs (Intel Xeon).", "r²SCAN+rVV10 single point of a slab in our DFT code, 3 runs (90 to 140 atoms): 61 to 324 s each on 16 vCPUs (AMD EPYC, Intel Xeon).", "HSE06 band edges of BaAu₂P₄, at listed points and over the zone, in our DFT code (14 atoms): 24 s on 16 vCPUs (Intel Xeon).", "HSE06 band edges of PbCl₂, at listed points and over the zone, in our DFT code (12 atoms): 16 s on 16 vCPUs (AMD EPYC).", "HSE06 band edges of PbCl₂ over the zone, without and with spin–orbit coupling, each started from r²SCAN, in our DFT code (12 atoms): 79 s on 16 vCPUs (Intel Xeon)."]}